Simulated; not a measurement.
{"formula": "KAcTiO4", "space_group": "P4/nmm", "property": "effective masses", "method": {"name": "r²SCAN without spin–orbit coupling or phonons, as the bare bands' conductivity masses, averaged over each edge's carriers at 300 K", "program": "The DFT code and BoltzTraP2 26.3.1"}, "notes": ["A carrier's mass is the harmonic mean over directions.", "The distance to the next band is the least at one k-point, among the states within 0.1 eV of the edge.", "Spin–orbit coupling on its heavy atoms can change the masses markedly.", "Values are capped at 50 mₑ. A heavier mass is only rough, and the interpolation's noise can make it far too light.", "Coordinates of k are in the reciprocal axes of the conventional cell.", "The remaining notes are on the crystal's structure and ground state.", "The gap in r²SCAN is typically 20 to 30% too narrow, by our tests."], "caution": "Some of these results are doubtful; see the notes after them.", "structure": {"origin_choice": 2, "cell": {"a": 3.859, "c": 13.887}, "sites": [["K", "2c", 0.25, 0.25, 0.0913], ["Ac", "2c", 0.25, 0.25, 0.3907], ["Ti", "2c", 0.25, 0.25, 0.7676], ["O", "2c", 0.25, 0.25, 0.5729], ["O", "2c", 0.25, 0.25, 0.8924], ["O", "4f", 0.75, 0.25, 0.263]], "relaxed_in": "r²SCAN", "starting_structure": "a guess, made by putting other elements into another crystal's structure, and relaxing or resizing it with learned potentials"}, "values": {"electron_mass_mₑ": 0.92, "electron_masses_by_direction_mₑ": {"in the ab plane": 0.61, "along c": "over 50"}, "electron_density_of_states_mass_mₑ": 2.4, "effective_density_of_conduction_states_at_300_K_per_cm3": 9.2e+19, "conduction_bottom_at": "Γ", "distance_to_the_next_conduction_band_eV": 0.0, "hole_mass_mₑ": 7.5, "hole_masses_by_direction_mₑ": {"in the ab plane": 5.3, "along c": "over 50"}, "hole_density_of_states_mass_mₑ": 16, "effective_density_of_valence_states_at_300_K_per_cm3": 1.6e+21, "valence_top_at": "near k = (0.2, 0.03, 0.03)", "distance_to_the_next_valence_band_eV": 0.0}, "ground_state": {"method": "r²SCAN", "program": "dft", "energy_above_hull_meV_per_atom": 0, "magnetic_order": "none"}, "notes_on_the_results": {"notes": ["Electrons, whose edge lies at Γ: 0.61 mₑ in the ab plane and over 73000 along c, with a harmonic mean of 0.92. Their density-of-states mass, with all bands and valleys, is 2.37 mₑ. Two bands meet at the edge, to within 5 meV.", "Holes, whose edge lies at a point near k = (0.2, 0.03, 0.03): 5.26 mₑ in the ab plane and 51 along c, with a harmonic mean of 7.51. Their density-of-states mass, with all bands and valleys, is 15.8 mₑ. At the edge's own wavevector, the next band lies 0.54 eV lower. Among the states within 0.1 eV of the edge, that vertical distance falls to zero."], "on_the_method": {"known_error": "We have no test on bands as narrow as its holes', whose masses depend strongly on the functional, and whose real carriers often hop as small polarons, while in our tests the electrons' masses of 12 semiconductors were 8% off HSE06's."}}, "run_times": {"this_property": ["r²SCAN single point with band energies, 3 runs (14 atoms, 50 k-points): from 13 s (bands at 2 k-points) to 23 s (bands at 27 k-points) on 4 vCPUs (Intel Xeon), summing to 59 s.", "r²SCAN single point with band energies, 4 runs (14 atoms, 50 k-points): from 12 s to 35 s (both of those: bands at 320 k-points) on 16 vCPUs, summing to 81 s.", "BoltzTraP2, band interpolation and Boltzmann transport (14 atoms, 8 bands, 476 irreducible k-points): 15 s on 4 vCPUs (Intel Xeon).", "Together these used 27 vCPU-minutes."]}}